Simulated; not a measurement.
{"material": "amorphous Si₁₃Ga₅Se₅₉Te₂₃", "family": "chalcogenide glasses", "design": {"Ge": 0, "As": 0, "Sb": 0, "Si": 13, "Ga": 5, "chalcogens": {"Se": 72, "Te": 28}}, "nominal_atomic_percent": {"Si": 13, "Ga": 5, "Se": 59.04, "Te": 22.96}, "method": "One small cell of this glass, which a learned potential quenched from the melt. r²SCAN-D3 in the DFT code relaxed the atoms without spin, in a cell whose volume the potential had set, and HSE06 was run on the result. A gap lies between a cell's highest filled and lowest empty levels at Γ. The gap without tail states leaves about four orbitals per hundred atoms out of each band. The formation energy is from the elements' crystals, with no correction. The quench is many orders of magnitude faster than any real melt's, and the glass has no hydrogen or pores, so a deposited film may be denser or lighter. This composition may crystallise or unmix when it is really melted. In tests r²SCAN-D3 lowered the potential's resting cells by 20 to 75 meV/atom, so the potential's structures are approximate.", "check_against_measurements": "None of these values has been checked against measurements.", "atoms_in_the_cell": {"Ga": 4, "Se": 47, "Si": 10, "Te": 18}, "shows_crystalline_order": false, "formation_energy_ev_per_atom": -0.176, "r2scan_gap_ev": 0.221, "r2scan_gap_without_tail_states_ev": 1.393, "hse06_gap_ev": 0.31, "hse06_gap_without_tail_states_ev": 1.858, "relaxation": {"converged": true, "steps": 26, "energy_change_ev": -3.612, "largest_force_left_ev_per_angstrom": 0.048}, "structure_from_the_learned_potential": {"cubic_cell_side_angstrom": 13.699, "positions_angstrom": {"Ga": [[8.381, 7.845, 2.032], [7.343, 8.229, 5.668], [9.701, 13.289, 10.744], [10.626, 5.635, 2.136]], "Se": [[10.885, 8.108, 2.75], [6.437, 7.347, 10.366], [12.226, 6.235, 10.083], [13.557, 13.217, 5.841], [3.886, 5.671, 3.626], [11.858, 12.338, 10.097], [0.194, 3.53, 7.034], [11.616, 3.707, 3.134], [1.269, 7.574, 6.01], [8.918, 5.256, 11.807], [8.687, 13.058, 8.537], [6.812, 8.926, 3.458], [5.361, 9.357, 11.13], [11.667, 9.477, 12.858], [0.627, 8.098, 1.499], [11.934, 0.722, 7.124], [13.004, 11.256, 0.04], [0.364, 1.166, 4.205], [11.633, 5.929, 13.692], [4.33, 9.231, 1.013], [10.054, 12.29, 1.795], [6.335, 12.443, 1.345], [3.546, 2.155, 7.182], [8.265, 8.61, 13.411], [2.374, 11.122, 5.362], [4.222, 0.367, 3.893], [9.956, 1.924, 11.272], [6.787, 2.397, 2.316], [3.064, 1.548, 13.648], [5.892, 6.581, 6.743], [3.911, 12.151, 9.017], [9.855, 9.141, 9.666], [1.389, 0.854, 10.323], [3.595, 6.247, 12.548], [8.264, 5.459, 2.117], [11.041, 10.922, 6.581], [2.826, 11.101, 1.273], [8.468, 11.923, 12.272], [1.846, 9.426, 11.851], [7.693, 13.263, 4.729], [0.687, 3.509, 11.433], [1.207, 4.498, 1.296], [4.578, 3.032, 10.777], [9.623, 7.616, 6.197], [7.309, 10.183, 7.11], [1.606, 12.372, 9.333], [12.991, 1.4, 0.373]], "Si": [[6.322, 0.295, 3.024], [7.356, 6.816, 12.397], [9.434, 9.495, 7.467], [12.148, 7.959, 0.799], [8.358, 13.103, 0.486], [3.814, 8.524, 12.601], [3.398, 1.171, 11.416], [10.854, 12.623, 8.098], [1.097, 2.717, 13.561], [1.141, 9.948, 0.272]], "Te": [[5.642, 2.18, 8.608], [4.728, 12.116, 5.482], [4.805, 12.78, 11.315], [0.444, 13.489, 2.02], [12.315, 5.472, 6.459], [10.148, 2.911, 8.874], [10.366, 3.848, 5.329], [2.503, 4.448, 7.555], [8.334, 5.039, 9.315], [0.67, 6.093, 11.531], [3.155, 8.76, 4.732], [5.713, 5.714, 0.275], [8.364, 1.919, 0.243], [2.584, 3.491, 3.205], [12.471, 8.576, 9.122], [5.92, 4.838, 4.929], [9.942, 0.264, 3.716], [1.623, 8.294, 8.415]]}}, "structure_relaxed_by_dft": {"cubic_cell_side_angstrom": 13.699, "positions_angstrom": {"Ga": [[8.398, 8.201, 2.39], [7.138, 8.218, 5.778], [9.822, 13.081, 10.638], [10.506, 5.882, 2.337]], "Se": [[10.904, 8.285, 3.083], [7.078, 7.559, 10.615], [12.446, 6.596, 10.717], [0.239, 13.329, 6.192], [3.789, 5.695, 3.424], [11.861, 11.893, 9.998], [13.485, 3.656, 7.844], [11.653, 4.021, 3.256], [1.266, 8.406, 5.771], [9.356, 5.472, 12.096], [8.855, 13.14, 8.426], [6.899, 9.428, 3.736], [5.362, 9.163, 10.864], [11.559, 9.894, 13.167], [0.558, 8.392, 1.669], [11.803, 0.386, 6.904], [13.445, 11.378, 13.314], [0.738, 1.163, 4.514], [11.592, 6.229, 0.22], [4.397, 8.687, 0.876], [10.146, 12.43, 1.434], [6.386, 12.564, 1.227], [3.214, 1.708, 6.929], [8.541, 8.861, 0.06], [3.146, 11.451, 4.256], [4.418, 0.967, 3.671], [10.604, 1.417, 11.666], [6.668, 2.53, 1.788], [2.957, 1.356, 13.542], [5.515, 6.72, 6.78], [3.547, 11.845, 8.834], [10.065, 8.569, 9.603], [1.132, 0.635, 10.077], [4.223, 5.89, 12.146], [8.125, 5.831, 2.579], [11.014, 10.497, 6.554], [3.196, 10.811, 0.807], [8.319, 11.866, 12.021], [1.92, 8.871, 11.709], [7.957, 0.081, 4.493], [0.302, 3.245, 11.526], [1.334, 4.735, 0.934], [4.189, 2.794, 10.585], [9.388, 7.335, 6.066], [7.289, 9.879, 7.569], [1.289, 12.035, 9.428], [12.996, 1.447, 0.777]], "Si": [[6.483, 0.539, 2.785], [7.766, 7.009, 12.74], [9.396, 9.104, 7.485], [12.045, 8.291, 1.056], [8.345, 13.129, 0.176], [3.989, 8.121, 12.377], [3.087, 0.898, 11.29], [10.898, 12.285, 7.986], [1.065, 2.685, 13.647], [1.311, 9.801, 0.049]], "Te": [[5.236, 2.234, 8.353], [4.375, 13.287, 5.866], [4.523, 12.522, 11.113], [0.368, 13.47, 2.342], [11.502, 5.162, 7.164], [10.452, 3.01, 9.614], [10.233, 3.615, 5.299], [1.954, 4.663, 6.917], [8.138, 4.37, 10.036], [1.081, 5.733, 11.306], [3.555, 9.059, 4.77], [5.981, 5.848, 0.437], [8.335, 1.974, 13.491], [1.396, 4.654, 3.533], [12.563, 8.383, 8.865], [5.254, 4.729, 5.266], [10.076, 0.573, 3.169], [1.911, 7.249, 7.968]]}}, "run_times": ["a learned potential's quench at 0.5 K/ps in LAMMPS, 4 melts to a run, 4 runs (400 to 401 atoms): 6,462 to 7,007 s each on 4 vCPUs (AMD EPYC).", "a learned potential's quench of 6 small cells in LAMMPS (78 atoms): 236 s on 4 vCPUs (AMD EPYC).", "r²SCAN-D3 relaxation, 6 runs (78 to 80 atoms): 177 to 716 s each on 16 vCPUs (AMD EPYC, Intel Xeon).", "r²SCAN-D3 single point, 6 runs (78 to 80 atoms): 9 to 51 s each on 16 vCPUs (AMD EPYC, Intel Xeon).", "HSE06 single point, 6 runs (78 to 80 atoms): 25 to 68 s each on 16 vCPUs (AMD EPYC, Intel Xeon)."]}